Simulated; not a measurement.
{"material": "Fm-3m Li₂O(111) on I4/mmm Bi₂O₂Se(112)", "family": "junctions of semiconductors and insulators", "design": {"substrate": "Bi2O2Se", "film": "Li2O", "fit": 1}, "method": "One abrupt interface between two stoichiometric slabs in vacuum, at 0 K, with the film strained to the substrate. Indices are on the axes of each space group's standard setting. Each crystal was relaxed beforehand in r²SCAN+rVV10 in VASP. The learned potential PET-MAD ranked its faces and endings, and with D3 chose the arrangement, and but for magnetic metals and some other magnets set the film's thinning and inner displacements and each slab's far face, which DFT holds as they are. r²SCAN+rVV10 in our DFT code (PAW, 480 eV, dipole correction) relaxed up to 6 Å on each side of the interface, and the same atoms of each slab alone, for up to three pairs of endings. The values are those of the pair with the highest work of separation less the cost of its two cuts, which is the potential's less what the bare slabs gain in DFT. Band edges are those of the unstrained bulk crystals in HSE06, plus any spin–orbit shift, lined up by the atoms' potentials in each slab's middle, and followed to the interface along any field there. The spin–orbit shifts of Bi₂O₂Se are HSE06's own, on that build. They're how far the whole zone's edges move, against the mean potential, when the coupling is turned on.", "check_against_measurements": {"summary": "The valence offsets were compared with published measurements on 103 pairs, whatever face was measured, and the conduction offsets on 40, many of them derived from measured gaps. They were 0.91 and 0.93 eV off (root mean square). Half of the valence offsets were within 0.38 eV, but 19 missed by over 1 eV, and the worst by 3.9 eV. Sorted afterwards, those with a face that is said to be made neutral by a partly filled plane, or with a warning of a field, did no better than predicting no change, and those with a gap of over 6 eV were about 1.2 eV off. The work and the dipole are unchecked. About a fifth of the library was added after this comparison: most of its magnets, ordered alloys and semimetals, every crystal of over 24 atoms, and those with Pr, Nd or a noble gas.", "properties": {"valence offset": {"bar": "missed, with a mean error in a change of 0.92 eV, against a bar of 0.35 and 1.76 for predicting no change", "least_change_taken_as_resolved": "0.95 eV"}, "conduction offset": {"bar": "missed, with a mean error in a change of 0.70 eV, against a bar of 0.35 and 1.42 for predicting no change", "least_change_taken_as_resolved": "0.95 eV"}}}, "known_limit": "Our DFT code often warns that a k-mesh, which is shifted off Γ, lacks the crystal's symmetry. For 107 bulk crystals with that warning, the HSE06 gaps were within 0.1 eV of VASP's. Its effect on the slabs is untested.", "warnings": ["Nothing tests how far the two crystals would react in time, or whether this interface could be grown. Other faces, endings or oxygen contents can give very different values."], "caution": "Some of these results are doubtful; see the notes after them.", "substrate": {"formula": "Bi2O2Se", "space_group": "I4/mmm", "lattice_lengths_A": [3.884, 3.884, 12.224], "face": "(112)", "cells_in_the_ending": 1, "outer_planes_before_relaxing": "Bi, O₂Se at 0.7 Å, Bi at 1.5 Å, Bi at 2.5 Å", "on_the_relaxed_bare_face": "each element's outermost atom lies at a depth of 0.0 Å for Bi, 0.3 Å for O and 0.4 Å for Se", "hse06_gap_eV": 0.86, "r2scan_rvv10_gap_without_spin_orbit_coupling_eV": 0.85, "spin_orbit_coupling_included": true, "bare_ionisation_energy_eV": 5.27, "bare_electron_affinity_eV": 4.41}, "film": {"formula": "Li2O", "space_group": "Fm-3m", "lattice_lengths_A": [4.565, 4.565, 4.565], "face": "(111)", "cells_in_the_ending": 1, "outer_planes_before_relaxing": "Li, O at 0.7 Å, Li at 1.3 Å, Li at 2.6 Å", "on_the_relaxed_bare_face": "each element's outermost atom lies at a depth of 0.0 Å for Li and 0.6 Å for O", "note": "The lattice lengths are the unstrained crystal's, and the bare levels the strained film's.", "hse06_gap_eV": 6.67, "r2scan_rvv10_gap_without_spin_orbit_coupling_eV": 5.72, "spin_orbit_coupling_included": false, "bare_ionisation_energy_eV": 4.97, "bare_electron_affinity_eV": -1.7}, "fit": "4 cells of Li₂O(111) on 1 of Bi₂O₂Se(112), with [1-21] along [1-10], in 36.8 Å² and 129 atoms; the film is strained by +3.8% and −1.7% in the plane and −0.3% along its normal", "values": {"valence_offset_eV": -0.87, "conduction_offset_eV": 4.94, "work_of_separation_J_per_m2": 0.85, "shortest_distance_across_A": 1.81, "interface_dipole_eV": -1.17, "alignment": "straddling (type I), with the lower conduction edge in Bi₂O₂Se and the higher valence edge in Bi₂O₂Se"}, "standard_errors": {}, "definitions": {"valence_offset_eV": "The film's valence edge less the substrate's.", "conduction_offset_eV": "The film's conduction edge less the substrate's.", "work_of_separation_J_per_m2": "The energy to part the interface into two relaxed slabs, with the film still strained.", "shortest_distance_across_A": "The shortest distance between an atom of the substrate and one of the film.", "interface_dipole_eV": "How far joining raises the film's levels against the substrate's, from where a common vacuum level puts them."}, "search": ["the learned potential PET-MAD, with D3's dispersion, relaxed 32 placings, and has a work of separation of 1.04 J/m² for this one", "Bi₂O₂Se ends, before relaxing and in one cell of its face, in Bi, O₂Se at 0.7 Å, Bi at 1.5 Å, Bi at 2.5 Å", "Li₂O ends, before relaxing and in one cell of its face, in Li, O at 0.7 Å, Li at 1.3 Å, Li at 2.6 Å"], "other_endings": [], "bonding": "shortest distance across 1.81 Å (Li–O, the film's atom first); contacts within 1.17 times their covalent radii and 0.7 Å of both atoms' shortest: Li–O 5.4 per nm² at 1.81–1.92 Å, O–Bi 2.7 per nm² at 2.13 Å, Li–Se 5.4 per nm² at 2.52–2.81 Å, Li–Bi 2.7 per nm² at 2.72 Å", "structure": {"cell_A": [[5.494, 0.0, 0.0], [0.0, 6.701, 0.0], [0.0, 0.0, 53.76]], "symbols": "Bi O O Se Bi Bi O O Se Bi Bi O O Se Bi Bi O O Se Bi Bi O O Se Bi Bi O O Se Bi Bi O O Se Bi Bi O O Se Bi Bi O O Se Bi Li O Li Li O Li Li O Li Li O Li Li O Li Li O Li Li O Li Li O Li Li O Li Li O Li Li O Li Li O Li Li O Li Li O Li Li O Li Li O Li Li O Li Li O Li Li O Li Li O Li Li O Li Li O Li Li O Li Li O Li Li O Li Li O Li Li O Li Li O Li", "substrate_atoms": 45, "positions_from_the_learned_potential_A": [[2.74, 0.8, 7.13], [4.05, 5.79, 7.47], [1.43, 5.79, 7.47], [5.49, 2.23, 7.5], [2.74, 4.15, 8.11], [5.49, 6.31, 9.06], [1.4, 4.52, 9.88], [4.09, 4.52, 9.87], [2.75, 1.18, 9.86], [0.0, 2.85, 10.56], [2.75, 5.12, 11.66], [4.12, 3.41, 12.39], [1.37, 3.41, 12.39], [5.49, 0.05, 12.39], [2.75, 1.69, 13.13], [5.49, 3.99, 14.16], [1.37, 2.28, 14.9], [4.12, 2.28, 14.9], [2.75, 5.63, 14.9], [5.49, 0.57, 15.63], [2.75, 2.87, 16.67], [4.12, 1.15, 17.4], [1.37, 1.15, 17.4], [5.49, 4.5, 17.4], [2.75, 6.14, 18.14], [5.49, 1.74, 19.17], [1.37, 0.03, 19.91], [4.12, 0.03, 19.91], [2.75, 3.38, 19.91], [5.49, 5.01, 20.64], [2.75, 0.61, 21.68], [4.12, 5.6, 22.41], [1.37, 5.6, 22.41], [5.49, 2.25, 22.41], [2.74, 3.89, 23.1], [0.02, 6.21, 24.19], [1.38, 4.48, 24.9], [4.11, 4.47, 24.92], [2.73, 1.12, 24.9], [0.01, 2.78, 25.7], [2.8, 5.16, 26.58], [4.13, 3.43, 27.53], [1.44, 3.4, 27.38], [5.49, 6.65, 27.31], [2.71, 1.91, 28.18], [4.73, 5.85, 46.63], [0.17, 4.17, 46.01], [3.84, 0.82, 45.35], [0.19, 4.17, 44.05], [3.87, 0.82, 43.39], [4.78, 5.84, 42.75], [3.88, 0.82, 41.45], [4.8, 5.85, 40.79], [0.22, 4.17, 40.14], [4.8, 5.85, 38.82], [0.22, 4.17, 38.17], [3.88, 0.82, 37.51], [0.22, 4.17, 36.19], [3.88, 0.82, 35.54], [4.8, 5.85, 34.88], [3.89, 0.81, 33.59], [4.8, 5.83, 32.99], [0.2, 4.13, 32.29], [4.88, 5.83, 31.15], [2.99, 5.86, 30.29], [4.34, 0.22, 29.52], [4.73, 2.49, 46.63], [0.17, 0.82, 46.01], [3.84, 4.17, 45.35], [0.19, 0.82, 44.05], [3.87, 4.17, 43.39], [4.78, 2.49, 42.75], [3.88, 4.17, 41.45], [4.8, 2.5, 40.79], [0.22, 0.82, 40.14], [4.8, 2.5, 38.82], [0.22, 0.82, 38.17], [3.88, 4.17, 37.51], [0.22, 0.82, 36.19], [3.88, 4.17, 35.54], [4.8, 2.5, 34.88], [3.89, 4.18, 33.6], [4.83, 2.5, 32.93], [0.25, 0.84, 32.34], [5.07, 2.43, 30.74], [3.03, 2.58, 30.19], [3.86, 4.3, 29.78], [1.98, 0.82, 46.63], [2.92, 5.84, 46.01], [1.09, 2.5, 45.35], [2.94, 5.84, 44.05], [1.12, 2.5, 43.39], [2.03, 0.82, 42.75], [1.14, 2.5, 41.45], [2.05, 0.82, 40.79], [2.97, 5.85, 40.14], [2.05, 0.82, 38.82], [2.97, 5.85, 38.17], [1.14, 2.5, 37.51], [2.97, 5.85, 36.19], [1.14, 2.5, 35.54], [2.05, 0.82, 34.88], [1.18, 2.5, 33.57], [2.1, 0.84, 32.93], [2.94, 5.84, 32.25], [2.08, 0.88, 30.95], [0.27, 0.7, 30.49], [0.18, 4.04, 28.51], [1.98, 4.17, 46.63], [2.92, 2.49, 46.01], [1.09, 5.85, 45.35], [2.94, 2.49, 44.05], [1.12, 5.85, 43.39], [2.03, 4.17, 42.75], [1.14, 5.85, 41.45], [2.05, 4.17, 40.79], [2.97, 2.5, 40.14], [2.05, 4.17, 38.82], [2.97, 2.5, 38.17], [1.14, 5.85, 37.51], [2.97, 2.5, 36.19], [1.14, 5.85, 35.54], [2.05, 4.17, 34.88], [1.15, 5.83, 33.58], [2.06, 4.15, 32.89], [3.07, 2.52, 32.25], [1.93, 4.12, 30.88], [0.16, 4.3, 30.32], [1.17, 5.96, 29.74]], "relaxed_positions_A": [[2.74, 0.8, 7.13], [4.05, 5.79, 7.47], [1.43, 5.79, 7.47], [5.49, 2.23, 7.5], [2.74, 4.15, 8.11], [5.49, 6.31, 9.06], [1.4, 4.52, 9.88], [4.09, 4.52, 9.87], [2.75, 1.18, 9.86], [0.0, 2.85, 10.56], [2.75, 5.12, 11.66], [4.12, 3.41, 12.39], [1.37, 3.41, 12.39], [5.49, 0.05, 12.39], [2.75, 1.69, 13.13], [5.49, 3.99, 14.16], [1.37, 2.28, 14.9], [4.12, 2.28, 14.9], [2.75, 5.63, 14.9], [5.49, 0.57, 15.63], [2.75, 2.87, 16.67], [4.12, 1.15, 17.4], [1.37, 1.15, 17.4], [5.49, 4.5, 17.4], [2.75, 6.14, 18.14], [5.49, 1.74, 19.17], [1.37, 0.03, 19.91], [4.12, 0.03, 19.91], [2.75, 3.38, 19.91], [5.49, 5.01, 20.64], [2.75, 0.61, 21.68], [4.12, 5.6, 22.41], [1.37, 5.6, 22.41], [5.49, 2.25, 22.41], [2.74, 3.91, 23.12], [0.02, 6.24, 24.18], [1.37, 4.49, 24.91], [4.1, 4.48, 24.92], [2.72, 1.08, 24.89], [0.0, 2.82, 25.74], [2.8, 5.21, 26.57], [4.13, 3.44, 27.54], [1.43, 3.41, 27.4], [5.47, 6.63, 27.29], [2.71, 1.94, 28.18], [4.73, 5.85, 46.68], [0.17, 4.17, 46.06], [3.84, 0.82, 45.4], [0.19, 4.17, 44.1], [3.87, 0.82, 43.45], [4.78, 5.85, 42.8], [3.88, 0.82, 41.5], [4.8, 5.85, 40.85], [0.22, 4.17, 40.19], [4.8, 5.85, 38.88], [0.22, 4.17, 38.22], [3.88, 0.82, 37.56], [0.22, 4.17, 36.25], [3.88, 0.82, 35.59], [4.8, 5.85, 34.94], [3.9, 0.81, 33.63], [4.8, 5.83, 33.03], [0.2, 4.13, 32.33], [4.89, 5.84, 31.18], [2.99, 5.87, 30.31], [4.34, 0.23, 29.53], [4.73, 2.5, 46.68], [0.17, 0.82, 46.06], [3.84, 4.17, 45.4], [0.19, 0.82, 44.1], [3.87, 4.17, 43.45], [4.78, 2.49, 42.8], [3.88, 4.17, 41.5], [4.8, 2.5, 40.85], [0.22, 0.82, 40.19], [4.8, 2.5, 38.88], [0.22, 0.82, 38.22], [3.88, 4.17, 37.56], [0.22, 0.82, 36.25], [3.88, 4.17, 35.59], [4.8, 2.5, 34.94], [3.89, 4.18, 33.64], [4.84, 2.51, 32.96], [0.26, 0.86, 32.36], [5.07, 2.43, 30.77], [3.03, 2.59, 30.19], [3.86, 4.3, 29.79], [1.99, 0.82, 46.68], [2.92, 5.84, 46.06], [1.1, 2.5, 45.4], [2.94, 5.84, 44.1], [1.12, 2.5, 43.45], [2.04, 0.82, 42.8], [1.14, 2.5, 41.5], [2.05, 0.82, 40.85], [2.97, 5.85, 40.19], [2.05, 0.82, 38.88], [2.97, 5.85, 38.22], [1.14, 2.5, 37.56], [2.97, 5.85, 36.25], [1.14, 2.5, 35.59], [2.05, 0.82, 34.94], [1.18, 2.5, 33.61], [2.1, 0.85, 32.96], [2.94, 5.84, 32.28], [2.1, 0.89, 30.97], [0.28, 0.71, 30.51], [0.17, 4.05, 28.52], [1.99, 4.17, 46.68], [2.92, 2.49, 46.06], [1.1, 5.85, 45.4], [2.94, 2.49, 44.1], [1.12, 5.85, 43.45], [2.04, 4.17, 42.8], [1.14, 5.85, 41.5], [2.05, 4.17, 40.85], [2.97, 2.5, 40.19], [2.05, 4.17, 38.88], [2.97, 2.5, 38.22], [1.14, 5.85, 37.56], [2.97, 2.5, 36.25], [1.14, 5.85, 35.59], [2.05, 4.17, 34.94], [1.15, 5.84, 33.62], [2.07, 4.15, 32.92], [3.07, 2.52, 32.29], [1.93, 4.11, 30.9], [0.16, 4.31, 30.34], [1.18, 5.97, 29.74]], "largest_force_eV_per_A": 0.033}, "notes_on_the_results": {"warnings": ["The joined cell has rearranged, moving an atom of Li in Li₂O by 2.2 Å, and another search could end elsewhere.", "The crystals have begun to react or mix, and the values include that. These atoms have lost at least half of their shortest bonds to their own crystal, and are bonded to the other: 1 Li of Li₂O (from O to O).", "The comparison with measurements had no search of the whole zone, and took every spin–orbit shift from r²SCAN, so it doesn't test how the edges of Bi₂O₂Se are found here."]}, "run_times": ["structure search with the learned potential PET-MAD and D3 (129 atoms): 452 s on 16 vCPUs (AMD EPYC).", "r²SCAN+rVV10 potentials and edges of a bulk crystal in our DFT code, 2 runs (3 to 5 atoms): 4 to 5 s each on 16 vCPUs (AMD EPYC).", "HSE06 band edges of a bulk crystal in our DFT code, 2 runs (3 to 5 atoms): 4 to 6 s each on 16 vCPUs (AMD EPYC).", "r²SCAN+rVV10 relaxation of a slab in our DFT code, 3 runs (45 to 129 atoms): 25 to 323 s each on 16 vCPUs (AMD EPYC).", "r²SCAN+rVV10 single point of a slab in our DFT code, 3 runs (45 to 129 atoms): 16 to 125 s each on 16 vCPUs (AMD EPYC).", "HSE06 band edges of Bi₂O₂Se, at listed points and over the zone, in our DFT code (5 atoms): 14 s on 16 vCPUs (AMD EPYC).", "HSE06 band edges of Bi₂O₂Se over the zone, without and with spin–orbit coupling, each started from r²SCAN, in our DFT code (5 atoms): 34 s on 16 vCPUs (Intel Xeon).", "HSE06 band edges of Li₂O, at listed points and over the zone, in our DFT code (3 atoms): 7 s on 16 vCPUs (AMD EPYC)."]}